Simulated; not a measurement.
{"formula": "Sr3Pt2O6", "space_group": "C2/c", "property": "lattice thermal conductivity", "of": {"temperature_K": 600}, "method": {"name": "the phonons' Boltzmann equation with three-phonon, four-phonon and isotope scattering, and wave-like tunnelling between branches, on forces from r²SCAN", "program": "The DFT code, phono3py 4.13 and FourPhonon 1.3, with our own scripts for the force constants", "known_error": "In our test of r²SCAN near 300 K on 44 crystals that are bonded in three dimensions, it lay typically 13% above single crystals' measured values and 50% above polycrystals', and one in ten was off by a factor of 2."}, "notes": ["The crystal is taken as perfectly ordered, and any mixing of its elements on one kind of site, as in a solid solution, would usually lower the conductivity, and greatly if their masses differ widely.", "The conductivity is a mean over directions, for the perfect lattice as it is at 0 K, whether or not that survives to this temperature.", "The force constants were fitted to the forces in 70 randomly displaced supercells, with Born charges found by perturbation theory with r²SCAN.", "The strongest bonds set the cubic forces' share, which says little of a loosely held atom.", "The carriers' medians are weighted by the heat that each mode carries, and that of the free path needn't be the product of the other two. These medians follow whichever modes still carry the heat, so more scattering can raise them.", "The carriers' speed along a direction is only its part that way, and the figures that name no direction are of the mean.", "Branches are counted from the lowest at each wavevector.", "The phonons' mesh has 250 wavevectors, and a listed mode's share of the heat is that of all its equivalent wavevectors together. The modes nearest Γ also stand for the longer waves that the mesh misses, so their shares, and those of the lowest frequencies, depend on the mesh.", "Tunnelling between branches is in the conductivity, and is left out of the shares of the heat and of the medians.", "An element's sites are numbered in the order in which the structure lists them.", "Wavevectors q are in the reciprocal axes of the conventional cell.", "The values leave out spin–orbit coupling.", "The remaining notes are on the crystal's structure and ground state.", "In our tests on compounds of Rh, Ir, Pd, Pt or Au with oxygen or a halogen, the gap in r²SCAN was typically 30 to 50% narrower than HSE06's, which may itself be too wide."], "values": {"conductivity_W_per_m_K": 2.5, "conductivity_by_axis_W_per_m_K": {"a": 2.9, "b": 1.7, "c": 2.8}, "principal_conductivities_W_per_m_K": [1.7, 2.0, 3.6], "isotopically_pure_conductivity_W_per_m_K": 2.5, "conductivity_in_100_nm_grains_W_per_m_K": 2.1, "conductivity_by_axis_within_one_100_nm_grain_W_per_m_K": {"a": 2.5, "b": 1.4, "c": 2.4}, "frequency_below_which_heat_is_carried_in_100_nm_grains_cm-1": {"50%": 64, "90%": 208}, "percent_of_heat_by_the_lowest_three_branches_in_100_nm_grains": 64, "lattice_thermal_diffusivity_mm2_per_s": 0.91, "isochoric_heat_capacity_MJ_per_m3_K": 2.71, "heat_carriers": {"median_free_path_nm": 13, "median_speed_km_per_s": 2.4, "median_lifetime_ps": 5.1, "percent_of_heat_capacity_that_carries_half_the_heat": 1.2}, "heat_carriers_along_the_best_direction": {"median_speed_km_per_s": 1.8, "median_lifetime_ps": 4.2, "percent_of_heat_capacity_that_carries_half_the_heat": 1.2}, "heat_carriers_along_the_worst_direction": {"median_speed_km_per_s": 1.7, "median_lifetime_ps": 6.2, "percent_of_heat_capacity_that_carries_half_the_heat": 0.41}, "frequency_below_which_heat_is_carried_cm-1": {"50%": 58, "90%": 175}, "percent_of_heat_by_frequency_cm-1": {"0 to 50": 40, "50 to 100": 38, "100 to 150": 8, "150 to 200": 4, "200 to 250": 3, "250 to 300": 1, "300 to 350": 1, "over 350": 4}, "percent_of_heat_by_branch": {"1": 21, "2": 24, "3": 24, "4": 5, "5": 2, "6": 1, "7 to 66": 22}, "modes_that_carry_the_most_heat": [{"branch": 3, "at": "q = (1/5, 0, 0)", "equivalent_wavevectors": 2, "frequency_cm-1": 32, "speed_km_per_s": 4.5, "lifetime_ps": 18, "percent_of_heat": 2.9}, {"branch": 3, "at": "q = (0, 1/5, 0)", "equivalent_wavevectors": 2, "frequency_cm-1": 30, "speed_km_per_s": 4.3, "lifetime_ps": 16, "percent_of_heat": 2.3}, {"branch": 3, "at": "q = (0, 1/5, 1/5)", "equivalent_wavevectors": 4, "frequency_cm-1": 55, "speed_km_per_s": 4.2, "lifetime_ps": 6.4, "percent_of_heat": 2.1}, {"branch": 3, "at": "q = (1/5, 1/5, 0)", "equivalent_wavevectors": 4, "frequency_cm-1": 44, "speed_km_per_s": 4.3, "lifetime_ps": 8.1, "percent_of_heat": 2.1}, {"branch": 3, "at": "q = (0, 0, 1/5)", "equivalent_wavevectors": 2, "frequency_cm-1": 48, "speed_km_per_s": 4.6, "lifetime_ps": 7.4, "percent_of_heat": 1.9}, {"branch": 2, "at": "q = (1/5, 1/5, 0)", "equivalent_wavevectors": 4, "frequency_cm-1": 26, "speed_km_per_s": 2.7, "lifetime_ps": 16, "percent_of_heat": 1.7}, {"branch": 2, "at": "q = (1/5, 0, 0)", "equivalent_wavevectors": 2, "frequency_cm-1": 20, "speed_km_per_s": 2.9, "lifetime_ps": 24, "percent_of_heat": 1.6}, {"branch": 2, "at": "q = (0, 0, 1/5)", "equivalent_wavevectors": 2, "frequency_cm-1": 28, "speed_km_per_s": 2.8, "lifetime_ps": 16, "percent_of_heat": 1.6}], "heat_capacity_weighted_anharmonic_linewidth_percent_of_frequency": 3.3, "cubic_forces_at_classical_thermal_displacements_percent_of_harmonic": 21, "four_phonon_percent_of_heat_carrying_phonons_scattering": 10, "tunnelling_percent_of_conductivity": 18}, "structure": {"cell": {"a": 9.511, "b": 9.869, "c": 6.77, "beta": 90.96}, "sites": [["Sr", "4e", 0, 0.5913, 0.25], ["Sr", "8f", 0.1826, 0.075, 0.6258], ["Pt", "4c", 0.25, 0.25, 0], ["Pt", "4e", 0, 0.1804, 0.25], ["O", "8f", 0.054, 0.1737, 0.9585], ["O", "8f", 0.1574, 0.4324, 0.0636], ["O", "8f", 0.2148, 0.1849, 0.28]], "relaxed_in": "r²SCAN", "starting_structure": "a guess, made by putting other elements into another crystal's structure, and relaxing or resizing it with learned potentials"}, "ground_state": {"method": "r²SCAN", "program": "dft", "energy_above_hull_meV_per_atom": 0, "magnetic_order": "none"}, "notes_on_the_results": {"notes": ["The direction of the lowest principal value lies along b.", "The conductivity would be 10% higher without four-phonon scattering, and unchanged in the relaxation-time approximation.", "Our own correction for the longest sound waves, which phono3py's mesh samples poorly, gives 11% of the conductivity.", "The grains' walls are taken to scatter every phonon. The conductivity in grains includes 0.45 W/(m K) of tunnelling, which was calculated again with the walls' scattering added to the modes' widths. The values by axis within one grain include tunnelling.", "Tunnelling isn't calculated again for the mean values without four-phonon scattering and with one isotope of each element, but is held at 0.45 W/(m K).", "By the fitted force constants, the lowest optical mode at Γ is 75 cm⁻¹, with 69% of its kinetic energy on Pt (69% on Pt2), 16% on O and 15% on Sr; and the lowest mode of the waves that double the cell, at q = (1/2, 1/2, 0), is 46 cm⁻¹, with 56% of its kinetic energy on Pt (39% on Pt2 and 17% on Pt1), 33% on Sr (28% on Sr2) and 11% on O. A mode can be low because its atoms are heavy, so these shares needn't show which atom is held most loosely.", "A separate calculation of its harmonic spectrum, by frozen waves, found no imaginary mode at its own wavevectors."]}, "run_times": {"this_property": ["Drawing of randomly displaced supercells: 3 s on 4 vCPUs (AMD EPYC).", "r²SCAN single point, 62 runs: from 6 s (110 atoms, 2 k-points) to 52 s (110 atoms, 4 k-points) on 16 vCPUs, summing to 18 min.", "r²SCAN single point, 12 runs (66 atoms, 4 k-points): 27 to 32 s each on 4 vCPUs, summing to 6.1 min.", "r²SCAN DFPT permittivity and Born charges with their ground state (22 atoms, 48 k-points, further k-points of its own for the field's response): 12 s on 16 vCPUs (AMD EPYC).", "phono3py and FourPhonon, phonon Boltzmann transport with three-phonon scattering and randomly sampled four-phonon processes, after a fit of force constants to given forces (22 atoms, 250 three-phonon q-points): 5.2 min on 16 vCPUs (AMD EPYC).", "Together these used 6.6 vCPU-hours."]}}